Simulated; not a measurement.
{"series": "Competing phases: perovskite CaTiO₃ with 3 M for Ca and 3 Al for Ti in 8 formula units, with its cations in a quasi-random order, stress-free", "what_changes": "M", "about": "These values are gathered from the members' own records, and the series may have further members that aren't given here. A pair of members is compared in the methods that have both. The methods disagree on it if two put it in opposite orders, each by more than any stated margin, and it's otherwise too close to tell if one is within that margin. Signs are counted likewise. A percentage is null where the mean size is within the margin. Agreement between methods doesn't show that they're right.", "quantities": [{"quantity": "its energy over the compounds into which it could split, in meV per formula unit", "methods_and_checks": ["DFT in VASP at 0 K, in small ordered cells, from structures that the learned potential PET-MAD proposed. Each functional has its own relaxations, but for HSE06, which is on the r²SCAN+rVV10 structures. For such cells it has no check against measurements. A doped cell is one arrangement in one shape of cell, either of which can decide the sign of a change."], "members": [{"member": "La", "note": "As the cell repeats, its added La and Al atoms form endless sheets of sites under 4 Å apart. ", "r²SCAN+rVV10": 66.0, "PBEsol": 51.9, "LDA": 65.3, "HSE06": 51.4}, {"member": "Nd", "note": "As the cell repeats, its added Nd and Al atoms form endless sheets of sites under 4 Å apart. ", "r²SCAN+rVV10": 55.5, "PBEsol": 42.5, "LDA": 51.4}, {"member": "Y", "note": "As the cell repeats, its added Y and Al atoms form endless sheets of sites under 4 Å apart. ", "r²SCAN+rVV10": 52.9, "PBEsol": 45.2, "LDA": 42.2, "HSE06": 54.6}], "agreement": {"margin": 1.5, "all methods": {"on_each_member's_sign": {"agree": 3, "disagree": 0}, "on_each_pair's_order": {"agree": 1, "disagree": 2}}, "PBEsol against r²SCAN+rVV10": {"on_each_member's_sign": {"agree": 3, "disagree": 0}, "on_each_pair's_order": {"agree": 2, "disagree": 1}, "mean_difference": -11.6, "mean_absolute_difference_as_percent_of_the_mean_size": 20.0, "mean_absolute_difference_in_changes_between_members_as_percent_of_their_mean_size": 48.9}, "LDA against r²SCAN+rVV10": {"on_each_member's_sign": {"agree": 3, "disagree": 0}, "on_each_pair's_order": {"agree": 3, "disagree": 0}, "mean_difference": -5.17, "mean_absolute_difference_as_percent_of_the_mean_size": 8.9, "mean_absolute_difference_in_changes_between_members_as_percent_of_their_mean_size": 76.3}, "HSE06 against r²SCAN+rVV10": {"on_each_member's_sign": {"agree": 2, "disagree": 0}, "on_each_pair's_order": {"agree": 0, "disagree": 1}, "mean_difference": -6.45, "mean_absolute_difference_as_percent_of_the_mean_size": 13.7, "mean_absolute_difference_in_changes_between_members_as_percent_of_their_mean_size": 124.4}}}]}